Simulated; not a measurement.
{"formula": "Rb2Nb(IO3)6", "space_group": "R-3", "property": "Bader charges", "method": {"name": "r²SCAN, with Bader's analysis of the density", "program": "our DFT code", "known_error": "In our tests on over 100 crystals, our DFT code's and VASP's mean charges of an element differed by 0.01 e in the median, and by about 0.3 e at most, in perchlorates, where our DFT code's match a calculation with all the electrons."}, "notes": ["Sites are numbered by element in the order of the structure's list, and are given only where an element's atoms differ by 0.05 e or more.", "A Bader charge is not an oxidation state: in a salt it's usually smaller, and in an alloy it also counts how the atoms share the space.", "Our own script averages the atoms' charges, and gives any maximum of the density on a bond between two like atoms of a non-metal or metalloid to those atoms.", "The values leave out spin–orbit coupling.", "The remaining notes are on the crystal's structure and ground state.", "r²SCAN can choose the wrong magnetic order, or give one to a crystal that really has none."], "caution": "The crystal's structure or ground state is in some doubt; see the notes after the results.", "structure": {"cell": {"a": 11.596, "c": 11.504}, "sites": [["Rb", "6c", 0, 0, 0.3323], ["Nb", "3a", 0, 0, 0], ["I", "18f", 0.0154, 0.3949, 0.7778], ["O", "18f", 0.0425, 0.5764, 0.3596], ["O", "18f", 0.0649, 0.5473, 0.1229], ["O", "18f", 0.0421, 0.1542, 0.1089]], "relaxed_in": "r²SCAN", "starting_structure": "a guess, made by putting other elements into another crystal's structure, and relaxing or resizing it with learned potentials"}, "values": {"mean_charges_e": {"Rb": 0.9, "Nb": 2.63, "I": 2.69, "O": -1.14}, "charges_of_unlike_sites_e": {"O1": -1.14, "O2": -1.12, "O3": -1.18}, "mean_basin_volumes_Å3": {"Rb": 25.5, "Nb": 10.2, "I": 17.0, "O": 15.7}}, "ground_state": {"method": "r²SCAN", "program": "our DFT code", "energy_above_hull_meV_per_atom": 22, "magnetic_order": "ferromagnetic", "kind_of_order_is_decided_in_this_method": false}, "notes_on_the_results": {"notes": ["The remaining notes are on the crystal's structure and ground state.", "The magnetic order is undecided, since the lowest states are too close to rank with confidence. The spins lie 7.7 Å or more apart and hardly couple, so they would be paramagnetic at all but the lowest temperatures.", "A distortion to a lower symmetry strains the crystal by up to 0.7% and shifts atoms by up to 0.05 Å, which is averaged out in the structure that is given.", "Without a U, the gap in r²SCAN of a compound with moments on an open d shell can be several times too narrow."]}, "run_times": {"this_property": ["Our DFT code, r²SCAN single point with Bader charges (27 atoms, 96 k-points, spin-polarised): 57 s on 16 vCPUs (AMD EPYC)."]}}